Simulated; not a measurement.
{"material": "F-43m AlSb(100) on I-42m Cu₂CdSnTe₄(001)", "family": "junctions of semiconductors and insulators", "design": {"substrate": "Cu2CdSnTe4", "film": "AlSb", "fit": 1}, "method": "One abrupt interface between two stoichiometric slabs in vacuum, at 0 K, with the film strained to the substrate. Indices are on the axes of each space group's standard setting. Each crystal was relaxed beforehand in r²SCAN+rVV10 in VASP. The learned potential PET-MAD ranked its faces and endings, and with D3 chose the arrangement, and but for magnetic metals and some other magnets set the film's thinning and inner displacements and each slab's far face, which DFT holds as they are. r²SCAN+rVV10 in our DFT code (PAW, 480 eV, dipole correction) relaxed up to 6 Å on each side of the interface, and the same atoms of each slab alone, for up to three pairs of endings. The values are those of the pair with the highest work of separation less the cost of its two cuts, which is the potential's less what the bare slabs gain in DFT. Band edges are those of the unstrained bulk crystals in HSE06, plus any spin–orbit shift from r²SCAN in VASP, lined up by the atoms' potentials in each slab's middle, and followed to the interface along any field there.", "check_against_measurements": {"summary": "The valence offsets were compared with published measurements on 103 pairs, whatever face was measured, and the conduction offsets on 40, many of them derived from measured gaps. They were 0.91 and 0.93 eV off (root mean square). Half of the valence offsets were within 0.38 eV, but 19 missed by over 1 eV, and the worst by 3.9 eV. Sorted afterwards, those with a face that is said to be made neutral by a partly filled plane, or with a warning of a field, did no better than predicting no change, and those with a gap of over 6 eV were about 1.2 eV off. The work and the dipole are unchecked. About a fifth of the library was added after this comparison: most of its magnets, ordered alloys and semimetals, every crystal of over 24 atoms, and those with Pr, Nd or a noble gas.", "properties": {"valence offset": {"bar": "missed, with a mean error in a change of 0.92 eV, against a bar of 0.35 and 1.76 for predicting no change", "least_change_taken_as_resolved": "0.95 eV"}, "conduction offset": {"bar": "missed, with a mean error in a change of 0.70 eV, against a bar of 0.35 and 1.42 for predicting no change", "least_change_taken_as_resolved": "0.95 eV"}}}, "warnings": ["Spin–orbit coupling may close or invert Cu₂CdSnTe₄'s gap, which these edges don't allow for, so they may be out by a few tenths of an eV.", "Nothing tests how far the two crystals would react in time, or whether this interface could be grown. Other faces, endings or oxygen contents can give very different values."], "caution": "Some of these results are doubtful; see the notes after them.", "substrate": {"formula": "Cu2CdSnTe4", "space_group": "I-42m", "lattice_lengths_A": [6.214, 6.214, 12.35], "face": "(001)", "cells_in_the_ending": 1, "outer_planes_before_relaxing": "Cu, Te₂ at 1.3 Å (the cut goes through a plane of Cu₂, and leaves it partly filled, with Cu)", "on_the_relaxed_bare_face": "each element's outermost atom lies at a depth of 0.0 Å for Te, 0.0 Å for Cu, 1.7 Å for Cd and 1.8 Å for Sn", "hse06_gap_eV": 0.51, "r2scan_rvv10_gap_without_spin_orbit_coupling_eV": 0.17, "spin_orbit_coupling_included": true, "bare_ionisation_energy_eV": 4.87, "bare_electron_affinity_eV": 4.36}, "film": {"formula": "AlSb", "space_group": "F-43m", "lattice_lengths_A": [6.165, 6.165, 6.165], "face": "(100)", "cells_in_the_ending": 2, "outer_planes_before_relaxing": "Al, Sb₂ at 1.5 Å", "on_the_relaxed_bare_face": "each element's outermost atom lies at a depth of 0.0 Å for Sb and 0.4 Å for Al", "note": "The lattice lengths are the unstrained crystal's, and the bare levels the strained film's.", "hse06_gap_eV": 1.55, "r2scan_rvv10_gap_without_spin_orbit_coupling_eV": 1.45, "spin_orbit_coupling_included": true, "bare_ionisation_energy_eV": 5.22, "bare_electron_affinity_eV": 3.66}, "fit": "2 cells of AlSb(100) on 1 of Cu₂CdSnTe₄(001), with [001] along [100], in 38.6 Å² and 64 atoms; the film is strained by +0.8% and +0.8% in the plane and −0.8% along its normal", "values": {"valence_offset_eV": 0.52, "conduction_offset_eV": 1.56, "work_of_separation_J_per_m2": 1.15, "shortest_distance_across_A": 2.53, "interface_dipole_eV": 0.87, "alignment": "a broken gap (type III), with the lower conduction edge in Cu₂CdSnTe₄ and the higher valence edge in AlSb"}, "standard_errors": {"valence_offset_eV": 0.2, "conduction_offset_eV": 0.2, "interface_dipole_eV": 0.2}, "definitions": {"valence_offset_eV": "The film's valence edge less the substrate's.", "conduction_offset_eV": "The film's conduction edge less the substrate's.", "work_of_separation_J_per_m2": "The energy to part the interface into two relaxed slabs, with the film still strained.", "shortest_distance_across_A": "The shortest distance between an atom of the substrate and one of the film.", "interface_dipole_eV": "How far joining raises the film's levels against the substrate's, from where a common vacuum level puts them.", "standard_errors": "Rough allowances for tied endings, a field in a slab, charge in r²SCAN's bands or a semimetal's gap on the k-mesh. They aren't statistical, and leave out the method's own error."}, "search": ["the learned potential PET-MAD, with D3's dispersion, relaxed 32 placings of 2 pairs of endings, and has a work of separation of 1.12 J/m² for this one", "Cu₂CdSnTe₄ ends, before relaxing and in one cell of its face, in Cu, Te₂ at 1.3 Å (the cut goes through a plane of Cu₂, and leaves it partly filled, with Cu)", "AlSb(100) is made neutral by a partly filled outer plane, and ends, before relaxing and in 2 cells of its face, in Al, Sb₂ at 1.5 Å"], "other_endings": ["in the same DFT with AlSb ending in Sb, Al₂ at 1.5 Å, which ranks 0.82 J/m² behind: valence offset −0.32 eV, conduction offset +0.73 eV, dipole +0.50 eV and work of separation 0.64 J/m², with a bare ionisation energy of 5.68 eV for AlSb and Al–Cu nearest across (its joined cell's furthest atom, of Cu, moved 0.99 Å; less sure, for a field in a slab, next to no gap in the joined cell, states deep in a bare slab's gap and a rearranged bare slab)"], "bonding": "shortest distance across 2.53 Å (Sb–Cu, the film's atom first); contacts within 1.17 times their covalent radii and 0.7 Å of both atoms' shortest: Sb–Cu 5.2 per nm² at 2.53 Å, Al–Te 5.2 per nm² at 2.75 Å", "structure": {"cell_A": [[6.214, 0.0, 0.0], [0.0, 6.214, 0.0], [0.0, 0.0, 60.48]], "symbols": "Cu Te Te Cd Sn Te Te Cu Cu Te Te Cd Sn Te Te Cu Cu Te Te Cd Sn Te Te Cu Cu Te Te Cd Sn Te Te Cu Al Sb Sb Al Al Sb Sb Al Al Sb Sb Al Al Sb Sb Al Al Sb Sb Al Al Sb Sb Al Al Sb Sb Al Al Sb Sb Al", "substrate_atoms": 32, "positions_from_the_learned_potential_A": [[3.11, 0.03, 7.06], [4.88, 1.68, 7.05], [1.37, 4.56, 7.05], [3.1, 3.1, 8.76], [6.21, 6.21, 8.83], [1.55, 1.54, 10.57], [4.66, 4.67, 10.56], [0.0, 3.11, 11.89], [3.11, 0.0, 11.89], [1.57, 4.65, 13.23], [4.65, 1.57, 13.23], [0.0, 0.0, 14.98], [3.11, 3.11, 14.98], [4.65, 4.65, 16.73], [1.57, 1.57, 16.73], [3.11, 0.0, 18.07], [0.0, 3.11, 18.07], [4.67, 1.54, 19.4], [1.54, 4.67, 19.4], [3.11, 3.11, 21.16], [0.0, 0.0, 21.16], [1.54, 1.54, 22.91], [4.67, 4.67, 22.91], [0.0, 3.11, 24.24], [3.11, 0.0, 24.24], [1.57, 4.63, 25.59], [4.65, 1.58, 25.58], [6.21, 6.2, 27.28], [3.1, 3.09, 27.35], [4.7, 4.64, 29.09], [1.5, 1.55, 29.09], [6.21, 3.09, 30.5], [6.2, 3.05, 52.73], [1.74, 1.32, 53.43], [4.47, 4.8, 53.43], [6.2, 6.18, 51.85], [3.09, 3.08, 51.85], [1.52, 4.61, 50.27], [4.68, 1.55, 50.28], [6.2, 3.08, 48.75], [3.1, 6.19, 48.75], [1.54, 1.53, 47.22], [4.65, 4.63, 47.22], [6.2, 6.19, 45.69], [3.1, 3.08, 45.69], [1.54, 4.63, 44.16], [4.65, 1.53, 44.16], [6.2, 3.08, 42.63], [3.1, 6.19, 42.63], [1.54, 1.53, 41.1], [4.65, 4.63, 41.1], [6.2, 6.19, 39.57], [3.1, 3.08, 39.57], [1.54, 4.63, 38.04], [4.65, 1.53, 38.04], [6.2, 3.08, 36.51], [3.1, 6.19, 36.51], [1.56, 1.54, 35.0], [4.64, 4.63, 35.0], [6.21, 6.19, 33.48], [3.1, 3.08, 33.44], [1.46, 4.59, 31.95], [4.75, 1.59, 31.94], [3.1, 6.2, 30.69]], "relaxed_positions_A": [[3.11, 0.03, 7.06], [4.88, 1.68, 7.05], [1.37, 4.56, 7.05], [3.1, 3.1, 8.76], [6.21, 6.21, 8.83], [1.55, 1.54, 10.57], [4.66, 4.67, 10.56], [0.0, 3.11, 11.89], [3.11, 0.0, 11.89], [1.57, 4.65, 13.23], [4.65, 1.57, 13.23], [0.0, 0.0, 14.98], [3.11, 3.11, 14.98], [4.65, 4.65, 16.73], [1.57, 1.57, 16.73], [3.11, 0.0, 18.07], [0.0, 3.11, 18.07], [4.67, 1.54, 19.4], [1.54, 4.67, 19.4], [3.11, 3.11, 21.16], [0.0, 0.0, 21.16], [1.54, 1.54, 22.91], [4.67, 4.67, 22.91], [0.0, 3.11, 24.24], [3.11, 0.0, 24.24], [1.57, 4.63, 25.57], [4.65, 1.58, 25.57], [6.21, 6.2, 27.29], [3.1, 3.1, 27.36], [4.71, 4.64, 29.1], [1.49, 1.55, 29.1], [6.21, 3.09, 30.52], [6.21, 3.06, 52.74], [1.75, 1.33, 53.43], [4.48, 4.81, 53.44], [6.21, 6.19, 51.86], [3.09, 3.09, 51.86], [1.52, 4.62, 50.28], [4.68, 1.56, 50.29], [6.21, 3.09, 48.75], [3.1, 6.2, 48.75], [1.55, 1.54, 47.22], [4.65, 4.64, 47.22], [6.21, 6.2, 45.7], [3.1, 3.09, 45.7], [1.55, 4.64, 44.17], [4.65, 1.54, 44.17], [6.21, 3.09, 42.64], [3.1, 6.2, 42.64], [1.55, 1.54, 41.11], [4.65, 4.64, 41.11], [6.21, 6.2, 39.58], [3.1, 3.09, 39.58], [1.55, 4.64, 38.05], [4.65, 1.54, 38.05], [6.21, 3.09, 36.52], [3.1, 6.2, 36.52], [1.55, 1.54, 35.0], [4.65, 4.63, 35.0], [6.21, 6.2, 33.49], [3.1, 3.09, 33.44], [1.46, 4.59, 31.94], [4.75, 1.59, 31.94], [3.1, 6.2, 30.69]], "largest_force_eV_per_A": 0.013}, "notes_on_the_results": {"known_limit": "Our DFT code often warns that a k-mesh, which is shifted off Γ, lacks the crystal's symmetry. For 107 bulk crystals with that warning, the HSE06 gaps were within 0.1 eV of VASP's. Its effect on the slabs is untested. ", "warnings": ["Cu₂CdSnTe₄'s bare levels, and so the dipole, are those of its partly filled plane, and may be far from a real surface's. So may the line-up, where the crystals hardly bond.", "Alone, the slab of AlSb has states deep in its gap, as a face that isn't fully reconstructed does. Its bare levels, the dipole and the work may therefore be far from a real surface's, and so may the line-up where the crystals hardly bond.", "In r²SCAN's narrower gaps the two crystals' bands overlap, so charge that passes between them may make the offsets too small.", "Alone, the slab of Cu₂CdSnTe₄ has rearranged, moving an atom of Cu by 1.3 Å. Its bare levels are that slab's, and the work is measured against it.", "Alone, the slab of AlSb has rearranged, moving an atom of Al by 1.8 Å. Its bare levels are that slab's, and the work is measured against it."]}, "run_times": ["structure search with the learned potential PET-MAD and D3 (64 atoms): 86 s on 16 vCPUs (AMD EPYC).", "r²SCAN+rVV10 potentials and edges of a bulk crystal in our DFT code, 2 runs (2 to 8 atoms): 8 s each on 16 vCPUs (AMD EPYC).", "HSE06 band edges of a bulk crystal in our DFT code, 2 runs (2 to 8 atoms): 15 to 22 s each on 16 vCPUs (AMD EPYC, Intel Xeon).", "r²SCAN+rVV10 relaxation of a slab in our DFT code, 5 runs (32 to 64 atoms): 65 to 401 s each on 16 vCPUs (Intel Xeon).", "r²SCAN+rVV10 single point of a slab in our DFT code, 5 runs (32 to 64 atoms): 27 to 125 s each on 16 vCPUs (Intel Xeon)."]}